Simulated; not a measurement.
{"material": "amorphous GeO₂ on Ge(001), slab 3 of 3", "what": "A dielectric film's permittivity, and the inverse capacitance of its ideal interface, calculated in r²SCAN+rVV10", "check_against_measurements": "Neither the interface capacitance nor the permittivity was checked against measurements on such a channel. On six capacitors the same method's interface capacitance failed its check, doing worse than guessing. So it is only this model interface's, and shouldn't be taken for a real device's.", "starting_cell": "A slab has 20 Å of the channel, at r²SCAN's lattice from VASP, under 16 Å of the insulator, in a cell of 65 Å² with vacuum on both sides. Hydrogen closes the channel's back, and one of its deep planes is held. The film is one small network of tetrahedra, which stands in for the glass but repeats with the cell. Its own bonds all join a cation to an anion, hydrogen closes its top, and the interface is abrupt, with no interlayer. By our own rule, the channel's 8 cut bonds go to the film's anions. 16 networks were annealed by switching bonds under a model of springs. The learned potential PET-MAD relaxed 12 of low energy, of which 12 kept their bonds. r²SCAN in our DFT code (PAW, 500 eV) relaxed the lowest 3 of those to 0.04 eV/Å. The runs that made it aren't among those below.", "relaxation": "r²SCAN+rVV10 in our DFT code relaxed that cell again, to 0.01 eV/Å, on r²SCAN's lattice, at which it leaves the channel in slight tension (about 0.6% in Ge), with no spin and with only its lowest 3 Å held. No atom moved more than 0.69 Å. It wasn't searched for unstable modes.", "warnings": ["The channel is only about 2 to 3 nm thick, so it is a quantum well and not a wafer's inversion layer. The inverse capacitance includes the carriers' depth in it, and so depends on its thickness, on their sign and density, and on whether the interface holds them. In many such cells they spread through the whole well.", "The k-mesh is too coarse to resolve the subbands away from Γ, or any other valleys, and there is no spin–orbit coupling. Neither effect was tested.", "So small a cell of a glass gives only rough values."], "definitions": "The permittivity is along the film's normal. For a film of thickness t, 1/C per area is t/(ε ε₀) plus this one interface's inverse capacitance, and a capacitor's other interface adds its own. t counts from an arbitrary plane between the two sides, at the height 27.39 Å in the structure below, and each Å by which that plane is moved into the film adds 11.29/ε m²/F. A negative value only means that the film acts thinner than t. The added oxide thickness is the same quantity in Å of SiO₂. The channel's quantum capacitance is left out, and is a further term in series, which can be far larger.", "with_relaxed_ions": {"method": "r²SCAN+rVV10, on 3×3 k-points with 0.026 eV of Fermi–Dirac smearing. A charged sheet over the film draws in 3×10¹² holes per cm², and the values come from a straight line through the potential's change in the film. The ions relax in its field, at 0 K, with the film free along its normal and in shear but clamped in its plane. Constant forces cancel those that the first relaxation left.", "program": "Our DFT code (PAW, 500 eV)", "known_error": "The inverse capacitance depends on the model by several m²/F. Two of CaF₂ on Si(111), with 20 and 30 Å of Si, differ by 3.2. Four of SiO₂ on Si(001), with different bonding, were nearly 5 apart in a trial, which missed our bar of 2.9. The permittivity's error is unknown here. In thicker, unstrained crystalline films on metals it was a median of 4% from measurements, but four of five above 30 were 18 to 110% too high.", "warnings": ["Some of these results are doubtful; see the notes after them."], "why_null": "The film is too thin or uneven for one permittivity, which varies by 23% in its middle. The inverse capacitance's own estimated error is 4.2 m²/F.", "errors_from_the_lines_bend_and_any_leak_alone": {"permittivity": 1.0, "inverse_capacitance_m2_per_F": 4.0}, "static_permittivity": null, "inverse_interface_capacitance_m2_per_F": null, "added_oxide_thickness_A": null, "notes_on_the_results": {"warnings": ["The gate stack's results may be inaccurate because the permittivity varies by 22.7% near the middle of the film. Use a thicker film of one material."]}}, "with_frozen_ions": {"method": "r²SCAN+rVV10, on 3×3 k-points with 0.026 eV of Fermi–Dirac smearing. A charged sheet over the film draws in 3×10¹² holes per cm², and the values come from a straight line through the potential's change in the film. The ions are frozen.", "program": "Our DFT code (PAW, 500 eV)", "known_error": "The inverse capacitance depends on the model by several m²/F. Two of CaF₂ on Si(111), with 20 and 30 Å of Si, differ by 3.2. Four of SiO₂ on Si(001), with different bonding, were nearly 5 apart in a trial, which missed our bar of 2.9. The permittivity's error is unknown here. In thicker, unstrained crystalline films on metals it was 5% too high on average.", "warnings": ["Some of these results are doubtful; see the notes after them."], "why_null": "The film is too thin or uneven for one permittivity, which varies by 15% in its middle. The inverse capacitance's own estimated error is 5.6 m²/F.", "errors_from_the_lines_bend_and_any_leak_alone": {"permittivity": 0.4, "inverse_capacitance_m2_per_F": 6.0}, "electronic_permittivity": null, "inverse_interface_capacitance_m2_per_F": null, "added_oxide_thickness_A": null, "notes_on_the_results": {"warnings": ["The gate stack's results may be inaccurate because the permittivity varies by 15.1% near the middle of the film. Use a thicker film of one material."]}}, "structure": {"about": "As relaxed above.", "cell_in_the_plane_A": [[8.033, 0.0], [0.0, 8.033]], "symbols": "Ge Ge Ge Ge Ge Ge Ge Ge Ge Ge Ge Ge Ge Ge Ge Ge Ge Ge Ge Ge Ge Ge Ge Ge Ge Ge Ge Ge Ge Ge Ge Ge Ge Ge Ge Ge Ge Ge Ge Ge Ge Ge Ge Ge Ge Ge Ge Ge Ge Ge Ge Ge Ge Ge Ge Ge Ge Ge Ge Ge H H H H H H H H Ge Ge Ge Ge Ge Ge Ge Ge Ge Ge Ge Ge Ge Ge Ge Ge Ge Ge Ge Ge O O O O O O O O O O O O O O O O O O O O O O O O O O O O O O O O O O O O O O O O O O H H H H", "positions_A": "0.33 4.05 26.94; 7.66 8.08 27.10; 4.31 8.02 27.06; 3.64 4.07 27.14; 8.00 6.09 25.70; 0.05 2.00 25.69; 4.06 6.02 25.71; 3.97 2.05 25.79; 2.02 6.07 24.33; 2.04 1.95 24.28; 6.02 5.98 24.27; 6.01 2.04 24.37; 2.01 4.02 22.95; 2.04 8.02 22.86; 6.01 0.02 22.94; 6.02 3.99 22.88; 8.05 4.01 21.51; 8.02 8.04 21.52; 4.04 8.03 21.48; 4.00 4.02 21.51; 8.03 6.03 20.11; 8.04 2.01 20.10; 4.03 6.02 20.09; 4.01 2.01 20.09; 2.01 6.03 18.70; 2.01 2.00 18.68; 6.03 6.02 18.69; 6.03 2.01 18.69; 2.01 4.02 17.29; 2.01 8.03 17.28; 6.03 8.03 17.29; 6.03 4.01 17.28; 8.04 4.02 15.87; 8.03 8.03 15.88; 4.02 8.03 15.88; 4.02 4.02 15.88; 8.03 6.03 14.47; 8.04 2.01 14.47; 4.02 6.02 14.47; 4.02 2.01 14.47; 2.01 6.03 13.06; 2.01 2.01 13.06; 6.03 6.02 13.06; 6.03 2.01 13.07; 2.01 4.02 11.66; 2.01 8.03 11.66; 6.02 8.03 11.66; 6.03 4.02 11.66; 0.00 4.02 10.26; 0.00 8.03 10.26; 4.02 8.03 10.25; 4.02 4.02 10.26; 8.03 6.03 8.85; 8.03 2.01 8.85; 4.02 6.03 8.85; 4.02 2.01 8.85; 2.01 6.02 7.47; 2.01 2.01 7.47; 6.02 6.02 7.47; 6.02 2.01 7.47; 2.01 4.83 6.50; 2.01 7.22 6.50; 2.01 3.21 6.50; 2.01 0.81 6.50; 6.02 4.83 6.50; 6.02 7.22 6.50; 6.02 0.81 6.50; 6.02 3.21 6.50; 5.67 6.91 30.91; 1.05 2.06 33.73; 3.52 2.93 35.74; 7.90 0.63 38.03; 3.09 6.00 34.66; 1.93 2.96 38.52; 5.93 8.03 40.31; 6.05 4.29 29.34; 4.14 2.69 40.69; 5.58 4.04 43.02; 2.20 2.96 30.92; 2.56 5.96 31.51; 6.02 4.99 40.14; 6.06 6.07 33.79; 1.97 0.22 29.39; 0.74 7.23 41.97; 0.87 5.86 39.21; 5.33 2.04 31.47; 6.21 2.89 34.29; 0.45 7.49 35.15; 7.24 3.68 28.24; 1.88 4.70 38.39; 7.43 8.07 41.19; 7.35 6.17 34.96; 5.61 4.39 33.61; 0.64 0.37 33.68; 5.34 0.55 30.54; 5.00 3.71 39.54; 2.03 6.96 35.66; 4.86 1.15 41.04; 0.33 2.25 38.48; 4.29 5.94 31.34; 6.00 1.68 33.04; 1.93 4.65 30.54; 4.08 3.51 42.24; 6.29 0.38 38.65; 2.20 5.61 33.19; 0.47 7.85 28.62; 1.05 7.46 38.53; 7.25 5.33 38.97; 6.68 4.49 41.69; 2.92 2.31 37.25; 6.30 3.30 30.75; 6.69 6.75 32.31; 2.05 1.96 29.49; 2.65 2.22 34.41; 6.35 6.01 29.57; 3.35 7.63 28.51; 4.44 3.98 28.73; 7.81 0.58 36.30; 1.29 5.92 40.90; 0.96 2.55 32.06; 5.98 0.17 27.65; 3.72 2.65 31.70; 5.21 2.46 35.65; 1.94 7.50 30.97; 1.95 4.23 27.63; 3.41 4.66 35.71; 4.58 6.87 34.30; 2.54 2.43 40.08; 7.92 3.00 34.65; 5.11 6.48 40.41; 6.25 2.90 43.76; 0.26 6.57 43.25; 1.84 0.23 42.10; 5.22 5.26 43.85"}, "run_times": ["r²SCAN+rVV10 relaxation of the stack in our DFT code (134 atoms): 724 s on 16 vCPUs (AMD EPYC).", "r²SCAN+rVV10 gating of the stack with frozen ions in our DFT code (134 atoms): 658 s on 16 vCPUs (AMD EPYC).", "r²SCAN+rVV10 gating of the stack with relaxed ions in our DFT code (134 atoms): 1,753 s on 32 vCPUs (AMD EPYC)."]}